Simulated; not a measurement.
{"reaction": "Ti(CH3)3I + Al(CH3)3 → Ti(CH3)4 + Al(CH3)2I", "what": "Exchange of ligands in the gas: I on Ti changes places with CH3 on the Al of Al(CH3)3.", "about": "One reaction of two uncharged molecules in the gas. The first is a precursor for atomic layer or chemical vapour deposition, a fragment of one or the product of its earlier exchanges, and the other a co-reactant, etchant, by-product or radical that it may meet. Such reactions run where doses overlap, and are only analogues of those on a surface. The reaction was listed by rule, so the same pair may react faster in another way, and its molecules may never have been made. Each is taken as a monomer, though some, such as BH3 and many of Al's, dimerise. Formulas show which atoms are joined, and no multiple bonds.", "method": {"program": "PySCF 2.15.1, in Gaussian basis sets with density fitting. Elements beyond Kr have scalar-relativistic core potentials, and lighter ones no relativity.", "search": "The learned potential OrbMol-v2 searched each molecule's shapes, conformers and spins. It sought the path from random guesses with the bonds half made, and by drawing the free molecules together, and followed each saddle down on both sides. Isomers of one complex are taken to interconvert freely.", "structures": "The lowest few forms of each molecule and the lowest path's saddles were relaxed in ωB97X-D3(BJ), in def2-TZVP with def2-SVP on C and H. So were that path's intermediates, and the reactants' complex and the deepest one where the potential binds them by over 34 kJ/mol, in one whole spin. That functional also gave the harmonic vibrations (by finite differences), the dipoles, the Mayer bond orders and the Hirshfeld charges, whose free atoms are spherical, spin-restricted Hartree–Fock ones.", "energies": "Single points on those structures in def2-TZVPD, with no counterpoise correction. ωB97M-V is the main method, and each molecule has the spin that is lowest in it. Open shells are unrestricted, and so is a singlet saddle, pair's complex or molecule with a partly filled d shell, where ωB97X-D3(BJ) finds that lower. Those states were tested for stability only in that functional, from which the others start. The d⁰ molecules of Cr, Ru and Os were tested too, unless a doubt says otherwise, but are taken as open shells only where all four functionals prefer that by 8 kJ/mol or more, since exact exchange favours it. Other singlet molecules are restricted and untested. r²SCAN has no exact exchange, and usually puts barriers too low. Spin–orbit coupling is left out, but for the levels of free O, OH and halogen atoms, which are from separate first-order PBE0 runs in our DFT code.", "CCSD(T)": "On restricted Hartree–Fock orbitals with a frozen core, in def2-TZVPP, plus MP2's change on going to def2-QZVPP. It isn't extrapolated to a complete basis. Transition metals' outer s and p shells, and the d shells of Ga to Br and In to I, are correlated in these valence bases with no counterpoise correction, which overbinds their saddles and complexes (by up to 26 kJ/mol, or 39%, in a few tests in MP2).", "thermal_terms": "Ideal gases at 1 bar, of rigid rotors with unscaled harmonic vibrations, each in one conformer. The entropy of modes under about 100 cm⁻¹ is damped by Grimme's formula. All the methods share these terms.", "rates": "Transition-state theory from the free reactants over each saddle, with Eckart's tunnelling. That is in series with their meeting, as hard spheres 5 Å across, and with the products' parting, by detailed balance with such a meeting (or for a single product, with its falling apart at kT/h). They're forward rates, in the limit of high pressure, with any complex in a steady state. An error of 10 kJ/mol changes one eightfold at 300 °C. The shared entropies' error can be tenfold too, and isn't in the spread."}, "known_errors": ["Against measurements on small molecules, ωB97M-V missed three of our five marks. Its reaction enthalpies are off by 7 kJ/mol on average (8%) in 27 cases with no transition metal, which passed, and by 20 (24%) in 14 with one, which missed. Its 16 rates of abstraction are off threefold on average, which passed. Its 12 other rates are off twentyfold, and their changes between like cases by 106%, which missed. The worst are its only two of transition metals: Ti(NMe2)4 with NH3 is ten million times too slow, for no known reason, and Fe(CO)4 with H2, which changes spin, 20,000 times too fast. Its 20 activation energies are off by 7 kJ/mol (42%), which missed. In that order CCSD(T), which lacks that Ti case, is off by 6%, 16%, elevenfold, eightfold and 21%. Four more cases have no calculated rate. Nearly all the rates are of silanes and germanes, and none is of Mo, W, Ru, Rh or Ir, nor of an exchange between centres, a silylation, an addition to an oxo or a transfer of O.", "In 47 random cases with a rate, most of them small, a separate search from other random starts gave one over ten times higher in 1 (2%), by 300,000 times, and over ten times lower in 2.", "DFT refines only the potential's lowest saddle for a stage, unless that fails. "], "molecules": {"Ti(CH3)3I": {"spin": "singlet", "reacting_bonds": ["Ti–I 2.56 Å, order 1.08"], "dipole_D": 2.23, "symmetry_number": 3}, "Al(CH3)3": {"spin": "singlet", "reacting_bonds": ["Al–C 1.96 Å, order 1.05"], "dipole_D": 0.01, "symmetry_number": 6}, "Ti(CH3)4": {"spin": "singlet", "reacting_bonds": ["Ti–C 2.06 Å, order 1.09"], "dipole_D": 0.0, "symmetry_number": 12}, "Al(CH3)2I": {"spin": "singlet", "reacting_bonds": ["Al–I 2.47 Å, order 1.13"], "charges_e": ["Al +0.53"], "dipole_D": 2.25, "symmetry_number": 2}}, "reaction_enthalpy_at_298_K_kJ_mol": {"ωB97M-V": 26.3, "PW6B95-D3(BJ)": 30.6, "PBE0-D3(BJ)": 28.2, "r²SCAN-D4": 30.6, "CCSD(T)": 35.1, "range": "8.8 kJ/mol, 29% of their mean size", "signs": "agree"}, "of_which_zero_point_kJ_mol": -2.5, "reaction_entropy_at_298_K_J_mol_K": 1.8, "ωB97M-V_reaction_free_energy_at_1_bar_kJ_mol": {"100 °C": 25.6, "200 °C": 25.3, "300 °C": 24.9, "400 °C": 24.5}, "paths": [{"whole_spin": "singlet", "tries": 192, "path": "The lowest that one search found. A lower one may exist.", "another_search": "Those tries were in two searches, of which the other gave a path that DFT didn't confirm whole.", "stages": [{"no_barrier": "On the potential the free products can fall together into the reactants' complex with no barrier. ωB97X-D3(BJ) single points at 24 places on that approach, from +4 to -109 kJ/mol over those molecules in their lowest spins, show none over 4 kJ/mol, though one between two of them wouldn't show, and that functional and basis tend to bind more than ωB97M-V does."}], "lowest_complexes_found": [{"what": "an intermediate with both the old and the new bonds, off the path that was found", "enthalpy_over_the_free_reactants_at_298_K_kJ_mol": {"ωB97M-V": -29.0, "PW6B95-D3(BJ)": -39.5, "PBE0-D3(BJ)": -30.5, "r²SCAN-D4": -18.3, "range": "21.2 kJ/mol, 72% of their mean size", "signs": "agree"}, "entropy_at_298_K_J_mol_K": -204.7, "parting": ["Ti–I 2.85 Å, order 0.59", "Al–C 2.03 Å, order 0.75"], "forming": ["Ti–C 2.47 Å, order 0.43", "Al–I 2.62 Å, order 0.59"], "other_bonds_between_the_two": ["Ti–Al 2.77 Å, order 0.19", "Ti–C 2.81 Å, order 0.19"], "charge_on_the_first_reactants_atoms_e": 0.0}, {"what": "a partly reacted form", "enthalpy_over_the_free_reactants_at_298_K_kJ_mol": {"ωB97M-V": -29.3, "PW6B95-D3(BJ)": -39.9, "PBE0-D3(BJ)": -30.8, "r²SCAN-D4": -18.6, "range": "21.3 kJ/mol, 72% of their mean size", "signs": "agree"}, "entropy_at_298_K_J_mol_K": -204.7, "parting": ["Ti–I 2.85 Å, order 0.59", "Al–C 2.03 Å, order 0.75"], "forming": ["Ti–C 2.47 Å, order 0.43", "Al–I 2.63 Å, order 0.58"], "other_bonds_between_the_two": ["Ti–Al 2.77 Å, order 0.19", "Ti–C 2.82 Å, order 0.18"], "charge_on_the_first_reactants_atoms_e": 0.0}]}], "rates": {"no_saddle": "The methods enter only by the reaction's free energy, so their agreement says nothing of the rate's error.", "°C": [100, 200, 300, 400], "log10_rate_constant_cm3_per_molecule_and_s": {"ωB97M-V": [-13.2, -12.3, -11.8, -11.4], "PW6B95-D3(BJ)": [-13.8, -12.8, -12.1, -11.7], "PBE0-D3(BJ)": [-13.4, -12.5, -11.9, -11.5], "r²SCAN-D4": [-13.8, -12.8, -12.1, -11.7], "CCSD(T)": [-14.4, -13.3, -12.6, -12.0], "range": [1.2, 1.0, 0.8, 0.6]}, "ωB97M-V_log10_chance_per_collision": [-3.6, -2.8, -2.3, -2.0], "ωB97M-V_limited_at_300_°C_by": "the products' parting, so this is only a ceiling, and the need to line up can make the real rate far lower"}, "run_times": ["search over shapes, conformers and spins, with the learned potential OrbMol-v2, 4 runs (10 to 17 atoms): 20 to 39 s each on 4 vCPUs (AMD EPYC).", "ωB97X-D3(BJ) relaxations and vibrations, and single points in four functionals, in PySCF, 2 runs (14 to 17 atoms): 342 to 486 s each on 8 vCPUs (AMD EPYC).", "ωB97X-D3(BJ) relaxations and vibrations, and single points in four functionals, in PySCF, 2 runs (10 to 13 atoms): 277 to 320 s each on 4 vCPUs (AMD EPYC).", "search for a reaction's path, with the learned potential OrbMol-v2, 2 runs (27 atoms): 1,354 to 2,089 s each on 16 vCPUs (AMD EPYC).", "ωB97X-D3(BJ) saddle search and vibrations, and single points in four functionals, in PySCF (27 atoms): 5,109 s on 16 vCPUs (AMD EPYC).", "ωB97X-D3(BJ) relaxation of a complex, its vibrations, and single points in four functionals, in PySCF, 2 runs (27 atoms): 3,618 to 3,638 s each on 16 vCPUs (AMD EPYC).", "ωB97X-D3(BJ) single points along a path, in PySCF (27 atoms): 677 s on 16 vCPUs (Intel Xeon).", "CCSD(T) in a triple-zeta basis, and MP2 in that and a quadruple-zeta one, in PySCF, 2 runs (14 to 17 atoms): 1,765 to 2,875 s each on 16 vCPUs (AMD EPYC).", "CCSD(T) in a triple-zeta basis, and MP2 in that and a quadruple-zeta one, in PySCF, 2 runs (10 to 13 atoms): 258 to 398 s each on 8 vCPUs (AMD EPYC)."]}